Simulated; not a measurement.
{"formula": "LaEuTe4", "space_group": "P4mm", "property": "magnetic ground state among collinear orders", "method": {"name": "r²SCAN+rVV10", "program": "dft", "known_error": "On compounds whose moments are Eu's in our tests, it told rightly whether a magnet has a net moment or is an antiferromagnet in 40 of 65, gave a net moment to 25 of the 51 antiferromagnets, and gave moments to all 6 that have no magnetic order. Its competing phases and elements may have used any of our builds. Put on one zero, their energies agreed within 0.13 meV per atom in nine of ten, but about one magnetic run in fifty ended in another state."}, "notes": ["The moments are spins alone, and a site's is that within a sphere whose radius is about 0.4 of its atom's shortest bond.", "A label such as Te1 counts that element's sites, in the structure's order.", "The values with spin–orbit coupling rest on a further run, with no atom moved and the spins started along c. All the others leave it out.", "The polarisation is averaged over about 0.1 eV.", "Eu's filled 4f levels lie too high, and can add states of one spin at the Fermi level, so the polarisation may be far too large.", "r²SCAN puts Eu's filled 4f levels too high, which narrows the gap of a compound of divalent Eu or closes it, and its volume can be 5% too small."], "caution": "Some of these results are doubtful; see the notes after them.", "values": {"magnetic_order": "ferromagnetic", "kind_of_order_is_decided_in_this_method": false, "net_moment_μB_per_formula_unit": 6.57, "magnetisation_T": 0.41, "site_moments_μB": {"Eu": 6.72, "Te1": -0.1, "Te2": -0.04}, "spin_polarisation_at_fermi_level_percent": 79, "with_spin_orbit": {"sizes_of_spin_moments_μB": {"Eu": 6.68}, "net_spin_moment_μB_per_formula_unit": 6.57}, "without_it_on_the_same_k_points": {"sizes_of_spin_moments_μB": {"Eu": 6.71}, "net_spin_moment_μB_per_formula_unit": 6.53}, "list_of_orders": [{"order": "parallel spins", "energy_meV_per_magnetic_atom": 0}, {"order": "spins opposed in none of the Eu–Eu pairs at 4.48 Å, none at 6.34 Å and all at 9.38 Å", "energy_meV_per_magnetic_atom": 2.1}, {"order": "spins opposed in half of the Eu–Eu pairs at 4.48 Å, all at 6.34 Å and all at 9.38 Å", "energy_meV_per_magnetic_atom": 9.7}, {"order": "spins opposed in half of the Eu–Eu pairs at 4.48 Å, all at 6.34 Å and none at 9.38 Å", "energy_meV_per_magnetic_atom": 9.8}]}, "structure": {"cell": {"a": 4.473, "c": 9.425}, "sites": [["La", "1a", 0, 0, 0], ["Eu", "1b", 0.5, 0.5, 0.4328], ["Te", "1a", 0, 0, 0.3508], ["Te", "1b", 0.5, 0.5, 0.0853], ["Te", "2c", 0.5, 0, 0.7206]], "relaxed_in": "r²SCAN+rVV10", "starting_structure": "a guess, made by putting other elements into another crystal's structure, and relaxing or resizing it with learned potentials"}, "ground_state": {"method": "r²SCAN+rVV10", "program": "dft", "energy_above_hull_meV_per_atom": 0}, "notes_on_the_results": {"notes": ["By their coarse meshes of k-points, the list's energies can be several meV off.", "The magnetic order is undecided, since the lowest states are too close to rank with confidence. One of them has opposed spins and no net moment, and the values are for another. The pairs that Te bridges at over 140° are Eu–Te–Eu at 6.33 Å (153°).", "This is the lowest state found from 11 collinear starts. The list's distances and energies, per Eu, are from rougher runs with fewer k-points, on the structure relaxed from parallel spins. With the two compared states relaxed and with the full k-points, the best other state lies 1.4 meV per Eu higher. The list leaves out further states, from +15.4 up.", "r²SCAN+rVV10 can choose the wrong magnetic order in a metal."]}}